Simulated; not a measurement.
{"formula": "VMnAs2", "space_group": "Pnnm", "property": "a calculation that gave no result", "of": {"calculation": "magnetocrystalline anisotropy", "settings": {"functional": "r2SCAN", "self-consistent": false}}, "method": {"name": "magnetocrystalline anisotropy, for the crystal as relaxed in r²SCAN", "program": "dft"}, "notes": ["The remaining notes are on the crystal's structure and ground state.", "r²SCAN can give a metal moments that are too large, or that the real one lacks, and can choose the wrong order."], "structure": {"cell": {"a": 5.84, "b": 6.53, "c": 3.563}, "sites": [["V", "2a", 0, 0, 0], ["Mn", "2d", 0, 0.5, 0.5], ["As", "4g", 0.2453, 0.3292, 0]], "relaxed_in": "r²SCAN", "starting_structure": "a guess, made by putting other elements into another crystal's structure, and relaxing or resizing it with learned potentials"}, "ground_state": {"method": "r²SCAN", "program": "dft", "energy_above_hull_meV_per_atom": 9, "magnetic_order": "ferromagnetic"}, "notes_on_the_results": {"notes": ["The anisotropy is not settled, since the spins' response to spin–orbit coupling comes out unstable. An unstable response may be the method's fault, or the calculated collinear order may be no minimum."]}, "run_times": {"this_calculation": ["r²SCAN single point with force-theorem magnetic anisotropy, stopped by an error, 3 runs (8 atoms, 378 k-points, spin-polarised): 43 to 67 s each on 16 vCPUs (AMD EPYC), summing to 2.6 min."]}}